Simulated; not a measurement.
{"material": "Fd-3m Si(100) on Fm-3m PbSe(100)", "family": "junctions of semiconductors and insulators", "design": {"substrate": "PbSe", "film": "Si", "fit": 1}, "method": "One abrupt interface between two stoichiometric slabs in vacuum, at 0 K, with the film strained to the substrate. Indices are on the axes of each space group's standard setting. Each crystal was relaxed beforehand in r²SCAN+rVV10 in VASP. The learned potential PET-MAD ranked its faces and endings, and with D3 chose the arrangement, and but for magnetic metals and some other magnets set the film's thinning and inner displacements and each slab's far face, which DFT holds as they are. r²SCAN+rVV10 in our DFT code (PAW, 480 eV, dipole correction) relaxed up to 6 Å on each side of the interface, and the same atoms of each slab alone, for up to three pairs of endings. The values are those of the pair with the highest work of separation less the cost of its two cuts, which is the potential's less what the bare slabs gain in DFT. Band edges are those of the unstrained bulk crystals in HSE06, plus any spin–orbit shift, lined up by the atoms' potentials in each slab's middle, and followed to the interface along any field there. The spin–orbit shifts of PbSe are HSE06's own, on that build. They're how far the whole zone's edges move, against the mean potential, when the coupling is turned on.", "check_against_measurements": {"summary": "The valence offsets were compared with published measurements on 103 pairs, whatever face was measured, and the conduction offsets on 40, many of them derived from measured gaps. They were 0.91 and 0.93 eV off (root mean square). Half of the valence offsets were within 0.38 eV, but 19 missed by over 1 eV, and the worst by 3.9 eV. Sorted afterwards, those with a face that is said to be made neutral by a partly filled plane, or with a warning of a field, did no better than predicting no change, and those with a gap of over 6 eV were about 1.2 eV off. The work and the dipole are unchecked. About a fifth of the library was added after this comparison: most of its magnets, ordered alloys and semimetals, every crystal of over 24 atoms, and those with Pr, Nd or a noble gas.", "properties": {"valence offset": {"bar": "missed, with a mean error in a change of 0.92 eV, against a bar of 0.35 and 1.76 for predicting no change", "least_change_taken_as_resolved": "0.95 eV"}, "conduction offset": {"bar": "missed, with a mean error in a change of 0.70 eV, against a bar of 0.35 and 1.42 for predicting no change", "least_change_taken_as_resolved": "0.95 eV"}}}, "known_limit": "Our DFT code often warns that a k-mesh, which is shifted off Γ, lacks the crystal's symmetry. For 107 bulk crystals with that warning, the HSE06 gaps were within 0.1 eV of VASP's. Its effect on the slabs is untested.", "warnings": ["Nothing tests how far the two crystals would react in time, or whether this interface could be grown. Other faces, endings or oxygen contents can give very different values."], "caution": "Some of these results are doubtful; see the notes after them.", "substrate": {"formula": "PbSe", "space_group": "Fm-3m", "lattice_lengths_A": [6.145, 6.145, 6.145], "face": "(100)", "cells_in_the_ending": 1, "outer_planes_before_relaxing": "PbSe, PbSe at 3.1 Å", "on_the_relaxed_bare_face": "each element's outermost atom lies at a depth of 0.0 Å for Se and 0.0 Å for Pb", "hse06_gap_eV": 0.15, "r2scan_rvv10_gap_without_spin_orbit_coupling_eV": 0.57, "spin_orbit_coupling_included": true, "bare_ionisation_energy_eV": 4.46, "bare_electron_affinity_eV": 4.3}, "film": {"formula": "Si", "space_group": "Fd-3m", "lattice_lengths_A": [5.431, 5.431, 5.431], "face": "(100)", "cells_in_the_ending": 1, "outer_planes_before_relaxing": "Si, Si at 1.4 Å, Si at 2.7 Å", "note": "The lattice lengths are the unstrained crystal's, and the bare levels the strained film's.", "hse06_gap_eV": 1.12, "r2scan_rvv10_gap_without_spin_orbit_coupling_eV": 0.72, "spin_orbit_coupling_included": false, "bare_ionisation_energy_eV": 5.28, "bare_electron_affinity_eV": 4.16}, "fit": "5 cells of Si(100) on 4 of PbSe(100), with [031] along [011], in 75.5 Å² and 159 atoms; the film is strained by +1.2% and +1.2% in the plane and −1.0% along its normal", "values": {"valence_offset_eV": -0.31, "conduction_offset_eV": 0.65, "work_of_separation_J_per_m2": 0.99, "shortest_distance_across_A": 2.29, "interface_dipole_eV": 0.51, "alignment": "straddling (type I), with the lower conduction edge in PbSe and the higher valence edge in PbSe"}, "standard_errors": {}, "definitions": {"valence_offset_eV": "The film's valence edge less the substrate's.", "conduction_offset_eV": "The film's conduction edge less the substrate's.", "work_of_separation_J_per_m2": "The energy to part the interface into two relaxed slabs, with the film still strained.", "shortest_distance_across_A": "The shortest distance between an atom of the substrate and one of the film.", "interface_dipole_eV": "How far joining raises the film's levels against the substrate's, from where a common vacuum level puts them."}, "search": ["the learned potential PET-MAD, with D3's dispersion, relaxed 32 placings, and has a work of separation of 1.09 J/m² for this one", "PbSe ends, before relaxing and in one cell of its face, in PbSe, PbSe at 3.1 Å", "Si ends, before relaxing and in one cell of its face, in Si, Si at 1.4 Å, Si at 2.7 Å", "the far face of Si, away from the interface, is capped with hydrogen, which the count of atoms includes"], "other_endings": [], "bonding": "shortest distance across 2.29 Å (Si–Se, the film's atom first); contacts within 1.17 times their covalent radii and 0.7 Å of both atoms' shortest: Si–Se 2.6 per nm² at 2.29–2.33 Å, Si–Pb 5.3 per nm² at 2.78–2.98 Å", "structure": {"cell_A": [[8.69, 0.0, 0.0], [0.0, 8.69, 0.0], [0.0, 0.0, 60.48]], "symbols": "Pb Se Pb Se Pb Se Pb Se Pb Se Pb Se Pb Se Pb Se Pb Se Pb Se Pb Se Pb Se Pb Se Pb Se Pb Se Pb Se Pb Se Pb Se Pb Se Pb Se Pb Se Pb Se Pb Se Pb Se Pb Se Pb Se Pb Se Pb Se Pb Se Pb Se Pb Se Pb Se Si Si Si Si Si Si Si Si Si Si Si Si Si Si Si Si Si H H Si Si Si Si Si Si Si Si Si Si Si Si Si Si Si Si Si H H Si Si Si Si Si Si Si Si Si Si Si Si Si Si Si Si Si H H Si Si Si Si Si Si Si Si Si Si Si Si Si Si Si Si Si H H Si Si Si Si Si Si Si Si Si Si Si Si Si Si Si Si Si H H", "substrate_atoms": 64, "positions_from_the_learned_potential_A": [[2.17, 2.17, 6.7], [8.69, 8.68, 6.68], [8.69, 8.69, 9.58], [2.17, 2.17, 9.58], [2.17, 2.17, 12.79], [0.0, 0.0, 12.79], [0.0, 0.0, 15.86], [2.17, 2.17, 15.86], [2.17, 2.17, 18.93], [0.0, 0.0, 18.93], [0.0, 0.0, 22.0], [2.17, 2.17, 22.0], [2.19, 2.16, 24.96], [0.04, 8.68, 25.1], [8.53, 8.62, 28.25], [1.81, 1.93, 29.18], [2.17, 6.52, 6.7], [8.69, 4.34, 6.68], [8.69, 4.34, 9.58], [2.17, 6.51, 9.58], [2.17, 6.52, 12.79], [0.0, 4.35, 12.79], [0.0, 4.35, 15.86], [2.17, 6.52, 15.86], [2.17, 6.52, 18.93], [0.0, 4.35, 18.93], [0.0, 4.35, 22.0], [2.17, 6.52, 22.0], [2.24, 6.52, 25.0], [0.02, 4.35, 24.93], [0.04, 4.41, 28.52], [2.25, 6.4, 29.06], [6.51, 2.17, 6.7], [4.34, 8.68, 6.68], [4.34, 8.69, 9.58], [6.51, 2.17, 9.58], [6.52, 2.17, 12.79], [4.35, 0.0, 12.79], [4.35, 0.0, 15.86], [6.52, 2.17, 15.86], [6.52, 2.17, 18.93], [4.35, 0.0, 18.93], [4.35, 0.0, 22.0], [6.52, 2.17, 22.0], [6.57, 2.19, 25.11], [4.31, 8.69, 25.0], [4.87, 8.48, 29.06], [6.78, 2.27, 27.97], [6.51, 6.52, 6.7], [4.34, 4.34, 6.68], [4.34, 4.34, 9.58], [6.51, 6.51, 9.58], [6.52, 6.52, 12.79], [4.35, 4.35, 12.79], [4.35, 4.35, 15.86], [6.52, 6.52, 15.86], [6.52, 6.52, 18.93], [4.35, 4.35, 18.93], [4.35, 4.35, 22.0], [6.52, 6.52, 22.0], [6.45, 6.48, 25.12], [4.34, 4.33, 24.94], [4.44, 4.01, 28.5], [6.31, 6.24, 28.04], [1.27, 1.9, 52.44], [3.15, 2.48, 51.16], [2.28, 4.22, 49.82], [0.54, 3.38, 48.47], [1.4, 1.64, 47.13], [3.14, 2.51, 45.79], [2.27, 4.25, 44.44], [0.53, 3.38, 43.1], [1.4, 1.64, 41.76], [3.14, 2.51, 40.41], [2.27, 4.25, 39.07], [0.53, 3.38, 37.72], [1.4, 1.64, 36.38], [3.15, 2.51, 34.99], [2.28, 4.23, 33.6], [0.4, 3.35, 32.4], [0.77, 1.35, 31.18], [1.54, 1.38, 53.8], [0.61, 3.21, 52.68], [3.01, 7.12, 52.44], [4.89, 7.7, 51.16], [4.02, 0.75, 49.82], [2.27, 8.59, 48.47], [3.14, 6.85, 47.13], [4.88, 7.72, 45.79], [4.01, 0.77, 44.44], [2.27, 8.59, 43.1], [3.14, 6.85, 41.76], [4.88, 7.72, 40.41], [4.01, 0.77, 39.07], [2.27, 8.59, 37.72], [3.14, 6.85, 36.38], [4.85, 7.8, 35.03], [4.02, 0.81, 33.58], [2.21, 8.54, 32.33], [3.4, 7.0, 30.98], [3.28, 6.59, 53.8], [2.35, 8.42, 52.68], [6.49, 0.16, 52.44], [8.37, 0.75, 51.16], [7.5, 2.49, 49.82], [5.75, 1.64, 48.47], [6.62, 8.59, 47.13], [8.36, 0.77, 45.79], [7.49, 2.51, 44.44], [5.75, 1.64, 43.1], [6.62, 8.59, 41.76], [8.36, 0.77, 40.41], [7.49, 2.51, 39.07], [5.75, 1.64, 37.72], [6.62, 8.59, 36.38], [8.37, 0.72, 35.06], [7.45, 2.49, 33.82], [5.85, 1.71, 32.28], [7.22, 0.17, 31.03], [6.75, 8.33, 53.8], [5.83, 1.47, 52.68], [8.23, 5.38, 52.44], [1.42, 5.96, 51.16], [0.55, 7.7, 49.82], [7.49, 6.85, 48.47], [8.36, 5.11, 47.13], [1.4, 5.98, 45.79], [0.53, 7.72, 44.44], [7.49, 6.85, 43.1], [8.36, 5.11, 41.76], [1.4, 5.98, 40.41], [0.53, 7.72, 39.07], [7.49, 6.85, 37.72], [8.36, 5.11, 36.38], [1.43, 5.93, 35.04], [0.54, 7.63, 33.71], [7.5, 6.85, 32.29], [7.72, 4.76, 31.11], [8.49, 4.85, 53.8], [7.57, 6.68, 52.68], [4.75, 3.64, 52.44], [6.63, 4.22, 51.16], [5.76, 5.96, 49.82], [4.01, 5.12, 48.47], [4.88, 3.38, 47.13], [6.62, 4.25, 45.79], [5.75, 5.98, 44.44], [4.01, 5.11, 43.1], [4.88, 3.38, 41.76], [6.62, 4.25, 40.41], [5.75, 5.98, 39.07], [4.01, 5.11, 37.72], [4.88, 3.38, 36.38], [6.59, 4.3, 35.06], [5.75, 6.09, 33.71], [4.08, 5.17, 32.34], [5.51, 3.76, 31.1], [5.02, 3.11, 53.8], [4.09, 4.95, 52.68]], "relaxed_positions_A": [[2.17, 2.17, 6.7], [8.69, 8.68, 6.68], [8.69, 8.69, 9.58], [2.17, 2.17, 9.58], [2.17, 2.17, 12.79], [0.0, 0.0, 12.79], [0.0, 0.0, 15.86], [2.17, 2.17, 15.86], [2.17, 2.17, 18.93], [0.0, 0.0, 18.93], [0.0, 0.0, 22.0], [2.17, 2.17, 22.0], [2.19, 2.18, 24.95], [0.04, 8.67, 25.12], [8.6, 8.56, 28.1], [1.79, 1.95, 29.06], [2.17, 6.52, 6.7], [8.69, 4.34, 6.68], [8.69, 4.34, 9.58], [2.17, 6.51, 9.58], [2.17, 6.52, 12.79], [0.0, 4.35, 12.79], [0.0, 4.35, 15.86], [2.17, 6.52, 15.86], [2.17, 6.52, 18.93], [0.0, 4.35, 18.93], [0.0, 4.35, 22.0], [2.17, 6.52, 22.0], [2.23, 6.51, 24.96], [0.02, 4.34, 24.98], [-0.04, 4.38, 28.5], [2.27, 6.28, 28.92], [6.51, 2.17, 6.7], [4.34, 8.68, 6.68], [4.34, 8.69, 9.58], [6.51, 2.17, 9.58], [6.52, 2.17, 12.79], [4.35, 0.0, 12.79], [4.35, 0.0, 15.86], [6.52, 2.17, 15.86], [6.52, 2.17, 18.93], [4.35, 0.0, 18.93], [4.35, 0.0, 22.0], [6.52, 2.17, 22.0], [6.53, 2.18, 25.06], [4.33, 8.68, 25.01], [5.05, 8.58, 29.2], [6.71, 2.15, 27.98], [6.51, 6.52, 6.7], [4.34, 4.34, 6.68], [4.34, 4.34, 9.58], [6.51, 6.51, 9.58], [6.52, 6.52, 12.79], [4.35, 4.35, 12.79], [4.35, 4.35, 15.86], [6.52, 6.52, 15.86], [6.52, 6.52, 18.93], [4.35, 4.35, 18.93], [4.35, 4.35, 22.0], [6.52, 6.52, 22.0], [6.44, 6.5, 25.06], [4.34, 4.32, 24.99], [4.44, 4.05, 28.4], [6.27, 6.3, 28.02], [1.27, 1.92, 52.37], [3.15, 2.5, 51.09], [2.28, 4.25, 49.74], [0.53, 3.4, 48.4], [1.4, 1.66, 47.06], [3.14, 2.53, 45.72], [2.27, 4.27, 44.37], [0.53, 3.4, 43.03], [1.4, 1.66, 41.68], [3.14, 2.53, 40.34], [2.27, 4.27, 39.0], [0.53, 3.4, 37.65], [1.4, 1.66, 36.31], [3.15, 2.52, 34.91], [2.27, 4.25, 33.53], [0.41, 3.36, 32.33], [0.78, 1.38, 31.09], [1.54, 1.4, 53.73], [0.61, 3.23, 52.61], [3.01, 7.14, 52.37], [4.89, 7.72, 51.09], [4.02, 0.77, 49.74], [2.27, 8.61, 48.4], [3.14, 6.87, 47.06], [4.88, 7.74, 45.72], [4.01, 0.79, 44.37], [2.27, 8.61, 43.03], [3.14, 6.87, 41.68], [4.88, 7.74, 40.34], [4.01, 0.79, 39.0], [2.27, 8.61, 37.65], [3.14, 6.87, 36.31], [4.85, 7.81, 34.96], [4.02, 0.81, 33.51], [2.2, 8.58, 32.25], [3.23, 6.94, 30.9], [3.27, 6.61, 53.73], [2.35, 8.44, 52.61], [6.48, 0.18, 52.37], [8.37, 0.77, 51.09], [7.5, 2.51, 49.74], [5.75, 1.66, 48.4], [6.61, 8.61, 47.06], [8.35, 0.79, 45.72], [7.48, 2.53, 44.37], [5.74, 1.66, 43.03], [6.61, 8.61, 41.68], [8.35, 0.79, 40.34], [7.48, 2.53, 39.0], [5.74, 1.66, 37.65], [6.61, 8.61, 36.31], [8.37, 0.73, 34.99], [7.47, 2.52, 33.76], [5.85, 1.72, 32.24], [7.25, 0.21, 31.01], [6.75, 8.35, 53.73], [5.83, 1.49, 52.61], [8.22, 5.4, 52.37], [1.41, 5.98, 51.09], [0.54, 7.72, 49.74], [7.48, 6.87, 48.4], [8.35, 5.14, 47.06], [1.4, 6.0, 45.72], [0.53, 7.74, 44.37], [7.48, 6.87, 43.03], [8.35, 5.14, 41.68], [1.4, 6.0, 40.34], [0.53, 7.74, 39.0], [7.48, 6.87, 37.65], [8.35, 5.14, 36.31], [1.43, 5.94, 34.97], [0.54, 7.64, 33.64], [7.5, 6.87, 32.24], [7.69, 4.79, 31.08], [8.49, 4.87, 53.73], [7.56, 6.7, 52.61], [4.75, 3.66, 52.37], [6.63, 4.24, 51.09], [5.76, 5.98, 49.74], [4.01, 5.14, 48.4], [4.88, 3.4, 47.06], [6.61, 4.27, 45.72], [5.74, 6.0, 44.37], [4.01, 5.14, 43.03], [4.88, 3.4, 41.68], [6.61, 4.27, 40.34], [5.74, 6.0, 39.0], [4.01, 5.14, 37.65], [4.88, 3.4, 36.31], [6.59, 4.32, 34.98], [5.73, 6.1, 33.64], [4.06, 5.18, 32.25], [5.52, 3.75, 31.04], [5.01, 3.14, 53.73], [4.09, 4.97, 52.61]], "largest_force_eV_per_A": 0.042}, "notes_on_the_results": {"warnings": ["Spin–orbit coupling may close or invert PbSe's gap, so its edges may be out by a few tenths of an eV.", "The joined cell has next to no gap in r²SCAN, so the offsets depend on how the states there are filled.", "The joined cell has rearranged, moving an atom of Pb in PbSe by 1.3 Å, and another search could end elsewhere.", "The comparison with measurements had no search of the whole zone, and took every spin–orbit shift from r²SCAN, so it doesn't test how the edges of PbSe are found here."]}, "run_times": ["structure search with the learned potential PET-MAD and D3 (159 atoms): 267 s on 16 vCPUs (AMD EPYC).", "r²SCAN+rVV10 potentials and edges of a bulk crystal in our DFT code, 2 runs (2 atoms): 4 to 5 s each on 16 vCPUs (AMD EPYC, Intel Xeon).", "HSE06 band edges of a bulk crystal in our DFT code, 2 runs (2 atoms): 6 s each on 16 vCPUs (AMD EPYC, Intel Xeon).", "r²SCAN+rVV10 relaxation of a slab in our DFT code, 3 runs (64 to 159 atoms): 50 to 258 s each on 16 vCPUs (AMD EPYC, Intel Xeon).", "r²SCAN+rVV10 single point of a slab in our DFT code, 3 runs (64 to 159 atoms): 45 to 339 s each on 16 vCPUs (AMD EPYC).", "HSE06 band edges of PbSe, at listed points and over the zone, in our DFT code (2 atoms): 9 s on 16 vCPUs (Intel Xeon).", "HSE06 band edges of PbSe over the zone, without and with spin–orbit coupling, each started from r²SCAN, in our DFT code (2 atoms): 41 s on 16 vCPUs (Intel Xeon).", "HSE06 band edges of Si, at listed points and over the zone, in our DFT code (2 atoms): 7 s on 16 vCPUs (AMD EPYC)."]}